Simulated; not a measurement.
{"formula": "La3Y13O24", "space_group": "C2", "property": "phonon spectrum", "method": {"name": "harmonic phonons by finite displacements in r²SCAN", "program": "The DFT code for the forces and phonopy 4.13 for the interpolation, with our own scripts for the force constants and sums", "known_error": "In our tests of r²SCAN on insulators without moments, the highest optical frequency at Γ, without any longitudinal shift, was typically 1.3% from the measured one (91 crystals) and the entropy at 298 K 1.2% (62), with nine in ten within about 6 and 4%, but one soft polar mode was 30% too low."}, "notes": ["The force constants are from frozen waves at 6 distinct wavevectors, on a superlattice that is at least 18 Å across.", "The LO–TO splitting is from Born charges and ε∞ found by perturbation theory with r²SCAN.", "The optical frequencies at Γ are without the shift of the longitudinal modes.", "The sums over the modes are given whether or not the crystal survives to each temperature, and leave out anharmonicity and thermal expansion.", "An instability between the calculated wavevectors could be missed, as could a weak one to a uniform strain.", "The Debye temperature is that of a Debye spectrum with the same mean frequency, and can lie far from the usual one, which rests on the sound waves.", "The dispersion's lines are in the reciprocal axes of the conventional cell, and run from Γ up to the wave that doubles the primitive cell. A point with * is interpolated, which is least sure for the lowest branches, and can make a real mode imaginary. At ζ = 0 the longitudinal modes have their shift for that direction. Only the lowest and the highest modes are listed, and … stands for the rest.", "Wavevectors q are in the reciprocal axes of the conventional cell.", "The remaining notes are on the crystal's structure and ground state.", "The gap in r²SCAN is typically 20 to 30% too narrow, by our tests."], "values": {"has_imaginary_modes": false, "highest_frequency_cm-1": 608, "optical_frequencies_at_gamma_cm-1": [91, 102, 104, 110, 111, 112, 118, 119, 122, 126, 128, 129, 138, 146, 147, 149, 154, 154, 161, 162, 165, 167, 170, 174, 176, 177, 184, 186, 186, 190, 209, 213, 215, 218, 220, 224, 227, 228, 229, 231, 233, 235, 269, 270, 278, 280, 280, 283, 289, 293, 295, 296, 299, 300, 302, 303, 307, 308, 308, 312, 313, 314, 315, 325, 328, 329, 330, 331, 331, 335, 337, 341, 344, 344, 347, 352, 356, 359, 361, 361, 364, 371, 376, 382, 384, 391, 391, 394, 399, 413, 414, 416, 420, 424, 427, 430, 436, 441, 451, 457, 462, 465, 501, 508, 516, 520, 542, 543, 546, 547, 551, 558, 568, 573, 575, 577, 582], "highest_longitudinal_frequency_at_gamma_cm-1": 608, "frequencies_at_zone_boundary_cm-1": {"q = (0, 0, 1/2)": [62, 66, 77, 79, 89, 101, 104, 110, 112, 114, 118, 121, 124, 131, 133, 134, 136, 140, 146, 148, 152, 152, 153, 156, 162, 166, 169, 170, 178, 180, 182, 189, 201, 203, 210, 212, 215, 217, 234, 236, 243, 243, 246, 251, 251, 257, 260, 262, 275, 276, 280, 284, 284, 286, 287, 292, 297, 300, 303, 303, 306, 308, 312, 314, 315, 322, 324, 327, 331, 334, 337, 338, 341, 344, 349, 350, 350, 353, 358, 359, 363, 365, 366, 370, 380, 382, 382, 386, 387, 389, 391, 400, 417, 420, 424, 425, 430, 431, 442, 446, 450, 454, 456, 464, 508, 508, 519, 522, 536, 537, 544, 547, 552, 553, 562, 569, 576, 578, 592, 600], "q = (1/2, 1/2, 1/2)": [63, 65, 76, 78, 93, 97, 103, 112, 113, 114, 118, 118, 124, 127, 131, 133, 142, 144, 147, 149, 152, 154, 156, 158, 160, 166, 169, 170, 175, 178, 182, 185, 199, 203, 206, 210, 218, 220, 235, 238, 240, 242, 251, 252, 254, 257, 259, 263, 268, 275, 280, 283, 286, 288, 291, 293, 293, 296, 301, 303, 306, 308, 311, 315, 318, 323, 324, 329, 332, 334, 335, 337, 340, 342, 344, 346, 352, 354, 356, 360, 366, 371, 372, 374, 377, 379, 382, 384, 386, 390, 395, 399, 413, 418, 425, 427, 430, 432, 438, 443, 452, 457, 458, 461, 510, 511, 519, 521, 532, 533, 549, 550, 554, 555, 560, 564, 582, 585, 589, 591], "q = (1/2, 1/2, 0)": [63, 64, 74, 80, 91, 95, 106, 110, 113, 117, 118, 123, 126, 127, 129, 136, 136, 144, 145, 149, 151, 152, 156, 157, 158, 161, 167, 172, 178, 182, 184, 190, 194, 205, 209, 212, 215, 220, 232, 235, 240, 245, 250, 254, 254, 256, 261, 264, 276, 278, 279, 281, 285, 289, 291, 292, 293, 296, 298, 303, 304, 304, 312, 315, 318, 320, 325, 326, 330, 334, 336, 339, 340, 343, 346, 348, 352, 353, 357, 361, 363, 367, 369, 372, 376, 380, 383, 384, 392, 394, 395, 403, 413, 419, 422, 426, 429, 434, 442, 444, 450, 454, 458, 462, 508, 512, 517, 522, 533, 535, 545, 546, 553, 559, 562, 564, 578, 584, 592, 594], "q = (1, 0, 1/2)": [64, 66, 73, 77, 85, 98, 103, 109, 117, 117, 120, 121, 123, 128, 132, 137, 139, 140, 146, 150, 151, 152, 154, 159, 160, 164, 166, 170, 177, 177, 181, 191, 201, 202, 210, 214, 216, 218, 233, 237, 240, 244, 250, 252, 255, 256, 262, 263, 269, 277, 279, 283, 285, 287, 288, 290, 296, 296, 301, 302, 306, 308, 310, 313, 315, 322, 322, 327, 327, 330, 337, 339, 340, 343, 348, 350, 354, 356, 359, 362, 364, 369, 374, 375, 375, 377, 384, 386, 387, 388, 396, 396, 413, 420, 421, 426, 428, 433, 440, 449, 454, 455, 457, 460, 507, 512, 515, 525, 530, 539, 544, 546, 551, 555, 565, 571, 579, 579, 592, 593], "q = (1, 0, 0)": [78, 85, 87, 92, 93, 101, 105, 105, 109, 110, 111, 112, 116, 116, 117, 129, 131, 132, 134, 138, 158, 163, 164, 167, 169, 174, 175, 179, 183, 183, 186, 188, 190, 198, 215, 219, 220, 221, 226, 229, 236, 242, 247, 251, 252, 254, 260, 260, 268, 268, 272, 276, 279, 280, 284, 286, 294, 298, 298, 301, 305, 309, 311, 312, 317, 317, 323, 325, 326, 326, 335, 336, 343, 344, 350, 351, 352, 354, 355, 362, 364, 368, 370, 373, 377, 381, 385, 389, 394, 402, 405, 408, 410, 416, 422, 423, 433, 439, 441, 443, 452, 453, 458, 462, 501, 502, 508, 536, 538, 539, 542, 547, 550, 552, 568, 572, 575, 591, 594, 599]}, "dispersion_cm-1": {"(ζ, 0, 0)": {"ζ = 0": [0, 0, 0, 91, 102, 104, 110, 111, 112, 118, 119, 122, 126, 128, 129, 138, 146, "…", 573, 575, 577, 581, 607], "ζ = 1/2*": [53, 53, 89, 92, 96, 100, 105, 108, 109, 110, 115, 118, 119, 126, 131, "…", 571, 574, 581, 590, 603], "ζ = 1": [78, 85, 87, 92, 93, 101, 105, 105, 109, 110, 111, 112, 116, 116, 117, "…", 572, 575, 591, 594, 599]}, "(0, ζ, 0)": {"ζ = 0": [0, 0, 0, 91, 102, 104, 110, 111, 113, 118, 119, 122, 126, 128, 129, 139, 146, "…", 573, 575, 577, 582, 598], "ζ = 1/2*": [51, 54, 91, 91, 97, 102, 107, 107, 111, 112, 115, 117, 118, 125, 127, "…", 570, 576, 585, 591, 594], "ζ = 1": [78, 85, 87, 92, 93, 101, 105, 105, 109, 110, 111, 112, 116, 116, 117, "…", 572, 575, 591, 594, 599]}, "(0, 0, ζ)": {"ζ = 0": [0, 0, 0, 91, 102, 104, 110, 111, 112, 118, 119, 122, 126, 128, 129, 138, 146, "…", 573, 575, 577, 580, 607], "ζ = 1/4*": [34, 39, 69, 89, 93, 99, 105, 108, 115, 118, 119, 125, 128, 128, 130, "…", 572, 574, 579, 587, 604], "ζ = 1/2": [62, 66, 77, 79, 89, 101, 104, 110, 112, 114, 118, 121, 124, 131, 133, "…", 569, 576, 578, 592, 600]}}, "density_of_states": {"bin_width_cm-1": 40, "percent_of_modes": [0, 2, 7, 10, 8, 6, 8, 12, 12, 10, 6, 5, 3, 6, 5, 0]}, "mean_frequency_cm-1": 306, "mean_frequency_by_element_cm-1": {"La": 151, "Y": 194, "O": 386}, "debye_temperature_of_the_mean_frequency_K": 588, "widest_gap_cm-1": 36, "branch_groups": [{"branches": 104, "range_cm-1": [0, 465], "kinetic_energy_percent": {"O": 55, "Y": 37}}, {"branches": 16, "range_cm-1": [501, 608], "kinetic_energy_percent": {"O": 95}}], "zero_point_energy_meV_per_atom": 57.0, "vibrational_free_energy_meV_per_atom": {"50 K": 57, "100 K": 55, "200 K": 46, "298 K": 28, "600 K": -64, "1000 K": -242}, "vibrational_entropy_J_per_K_mol_atoms": {"50 K": 1.1, "100 K": 4.7, "200 K": 13.4, "298 K": 20.9, "600 K": 36.5, "1000 K": 48.8}, "isochoric_heat_capacity_J_per_K_mol_atoms": {"50 K": 2.7, "100 K": 8.4, "200 K": 16.7, "298 K": 20.4, "600 K": 23.7, "1000 K": 24.5}, "isochoric_specific_heat_at_298_K_J_per_g_K": 0.418, "mean_on_site_force_constant_N_per_m": {"La": 238, "Y": 236, "O": 152}, "rms_displacement_along_one_axis_at_298_K_Å": {"La": 0.066, "Y": 0.065, "O": 0.078}, "rms_displacement_along_one_axis_at_0_K_Å": {"La": 0.032, "Y": 0.034, "O": 0.056}, "rms_displacement_by_axis_at_298_K_Å": {"La": {"a": 0.067, "b": 0.068, "c": 0.066}, "Y": {"a": 0.065, "b": 0.064, "c": 0.065}, "O": {"a": 0.078, "b": 0.078, "c": 0.078}}}, "structure": {"cell": {"a": 15.157, "b": 10.759, "c": 10.746, "beta": 134.78}, "sites": [["La", "2a", 0, 0, 0], ["La", "4c", 0.2199, 0.5264, 0.9707], ["Y", "2a", 0, 0.4899, 0], ["Y", "2b", 0, 0.0599, 0.5], ["Y", "2b", 0, 0.5624, 0.5], ["Y", "4c", 0.0048, 0.7742, 0.2538], ["Y", "4c", 0.0065, 0.2806, 0.2618], ["Y", "4c", 0.2191, 0.0282, 0.4716], ["Y", "4c", 0.2476, 0.7792, 0.7123], ["Y", "4c", 0.2492, 0.2751, 0.7792], ["O", "4c", 0.0971, 0.406, 0.7005], ["O", "4c", 0.0968, 0.6467, 0.9926], ["O", "4c", 0.098, 0.9076, 0.4873], ["O", "4c", 0.1056, 0.153, 0.2232], ["O", "4c", 0.1229, 0.1422, 0.771], ["O", "4c", 0.1275, 0.9043, 0.9759], ["O", "4c", 0.1298, 0.636, 0.478], ["O", "4c", 0.131, 0.4204, 0.2822], ["O", "4c", 0.1329, 0.3649, 0.0162], ["O", "4c", 0.134, 0.6855, 0.7497], ["O", "4c", 0.1421, 0.1761, 0.5242], ["O", "4c", 0.1487, 0.8749, 0.2736]], "relaxed_in": "r²SCAN", "starting_structure": "a guess, made by putting other elements into another crystal's structure, and relaxing or resizing it with learned potentials"}, "ground_state": {"method": "r²SCAN", "program": "dft", "energy_above_hull_meV_per_atom": 17, "magnetic_order": "none"}, "notes_on_the_results": {"notes": ["The zone's boundary is listed only where a wave doubles the cell. The softest mode there has 48% of its kinetic energy on La, 38% on Y and 13% on O, and moves the atoms mostly along a. La moves furthest."]}, "run_times": {"this_property": ["r²SCAN single point, 549 runs: from 15 s (40 atoms, 32 k-points) to 86 s (80 atoms, 16 k-points) on 16 vCPUs, summing to 5.5 h.", "r²SCAN DFPT permittivity and Born charges with their ground state (40 atoms, 24 k-points, further k-points of its own for the field's response): 36 s on 16 vCPUs (AMD EPYC).", "phonopy, phonon spectrum and thermal properties from given force constants (40 atoms): 36 s on 4 vCPUs (Intel Xeon).", "phonopy, phonon density of states from given force constants (40 atoms): 5 s on 4 vCPUs (Intel Xeon).", "phonopy, phonon dispersion from given force constants (40 atoms): 3 s on 4 vCPUs (Intel Xeon).", "Together these used 89 vCPU-hours."]}}